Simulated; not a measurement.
{"material": "P6₃mc InN(11-20) on Ibam Ba₂ZnSb₂(110)", "family": "junctions of semiconductors and insulators", "design": {"substrate": "Ba2ZnSb2", "film": "InN", "fit": 1}, "method": "One abrupt interface between two stoichiometric slabs in vacuum, at 0 K, with the film strained to the substrate. Indices are on the axes of each space group's standard setting. Each crystal was relaxed beforehand in r²SCAN+rVV10 in VASP. The learned potential PET-MAD ranked its faces and endings, and with D3 chose the arrangement, and but for magnetic metals and some other magnets set the film's thinning and inner displacements and each slab's far face, which DFT holds as they are. r²SCAN+rVV10 in our DFT code (PAW, 480 eV, dipole correction) relaxed up to 6 Å on each side of the interface, and the same atoms of each slab alone, for up to three pairs of endings. The values are those of the pair with the highest work of separation less the cost of its two cuts, which is the potential's less what the bare slabs gain in DFT. Band edges are those of the unstrained bulk crystals in HSE06, plus any spin–orbit shift from r²SCAN in VASP, lined up by the atoms' potentials in each slab's middle, and followed to the interface along any field there.", "check_against_measurements": {"summary": "The valence offsets were compared with published measurements on 103 pairs, whatever face was measured, and the conduction offsets on 40, many of them derived from measured gaps. They were 0.91 and 0.93 eV off (root mean square). Half of the valence offsets were within 0.38 eV, but 19 missed by over 1 eV, and the worst by 3.9 eV. Sorted afterwards, those with a face that is said to be made neutral by a partly filled plane, or with a warning of a field, did no better than predicting no change, and those with a gap of over 6 eV were about 1.2 eV off. The work and the dipole are unchecked. About a fifth of the library was added after this comparison: most of its magnets, ordered alloys and semimetals, every crystal of over 24 atoms, and those with Pr, Nd or a noble gas.", "properties": {"valence offset": {"bar": "missed, with a mean error in a change of 0.92 eV, against a bar of 0.35 and 1.76 for predicting no change", "least_change_taken_as_resolved": "0.95 eV"}, "conduction offset": {"bar": "missed, with a mean error in a change of 0.70 eV, against a bar of 0.35 and 1.42 for predicting no change", "least_change_taken_as_resolved": "0.95 eV"}}}, "known_limit": "Our DFT code often warns that a k-mesh, which is shifted off Γ, lacks the crystal's symmetry. For 107 bulk crystals with that warning, the HSE06 gaps were within 0.1 eV of VASP's. Its effect on the slabs is untested.", "warnings": ["Nothing tests how far the two crystals would react in time, or whether this interface could be grown. Other faces, endings or oxygen contents can give very different values."], "caution": "Some of these results are doubtful; see the notes after them.", "substrate": {"formula": "Ba2ZnSb2", "space_group": "Ibam", "lattice_lengths_A": [7.205, 14.174, 6.968], "face": "(110)", "cells_in_the_ending": 1, "outer_planes_before_relaxing": "Ba, Sb at 0.8 Å, Ba at 1.8 Å, Sb at 2.2 Å", "on_the_relaxed_bare_face": "each element's outermost atom lies at a depth of 0.0 Å for Ba, 0.6 Å for Sb and 2.6 Å for Zn", "hse06_gap_eV": 0.62, "r2scan_rvv10_gap_without_spin_orbit_coupling_eV": 0.56, "spin_orbit_coupling_included": true, "bare_ionisation_energy_eV": 2.58, "bare_electron_affinity_eV": 1.97}, "film": {"formula": "InN", "space_group": "P6_3mc", "lattice_lengths_A": [3.54, 3.54, 5.723], "face": "(11-20)", "cells_in_the_ending": 1, "outer_planes_before_relaxing": "In₂N₂, In₂N₂ at 1.8 Å", "on_the_relaxed_bare_face": "each element's outermost atom lies at a depth of 0.0 Å for N and 0.2 Å for In", "note": "The lattice lengths are the unstrained crystal's, and the bare levels the strained film's.", "hse06_gap_eV": 0.68, "r2scan_rvv10_gap_without_spin_orbit_coupling_eV": 0.04, "spin_orbit_coupling_included": true, "bare_ionisation_energy_eV": 6.02, "bare_electron_affinity_eV": 5.33}, "fit": "3 cells of InN(11-20) on 2 of Ba₂ZnSb₂(110), with [1-101] along [1-11], in 110.8 Å² and 236 atoms; the film is strained by +4.3% and +0.9% in the plane and −2.1% along its normal", "values": {"valence_offset_eV": -1.33, "conduction_offset_eV": -1.26, "work_of_separation_J_per_m2": 0.83, "shortest_distance_across_A": 2.71, "interface_dipole_eV": 2.11, "alignment": "a broken gap (type III), with the lower conduction edge in InN and the higher valence edge in Ba₂ZnSb₂"}, "standard_errors": {"valence_offset_eV": 0.2, "conduction_offset_eV": 0.2, "interface_dipole_eV": 0.2}, "definitions": {"valence_offset_eV": "The film's valence edge less the substrate's.", "conduction_offset_eV": "The film's conduction edge less the substrate's.", "work_of_separation_J_per_m2": "The energy to part the interface into two relaxed slabs, with the film still strained.", "shortest_distance_across_A": "The shortest distance between an atom of the substrate and one of the film.", "interface_dipole_eV": "How far joining raises the film's levels against the substrate's, from where a common vacuum level puts them.", "standard_errors": "Rough allowances for tied endings, a field in a slab, charge in r²SCAN's bands or a semimetal's gap on the k-mesh. They aren't statistical, and leave out the method's own error."}, "search": ["the learned potential PET-MAD, with D3's dispersion, relaxed 32 placings, and has a work of separation of 0.80 J/m² for this one", "Ba₂ZnSb₂ ends, before relaxing and in one cell of its face, in Ba, Sb at 0.8 Å, Ba at 1.8 Å, Sb at 2.2 Å", "InN ends, before relaxing and in one cell of its face, in In₂N₂, In₂N₂ at 1.8 Å"], "other_endings": [], "bonding": "shortest distance across 2.71 Å (N–Ba, the film's atom first); contacts within 1.17 times their covalent radii and 0.7 Å of both atoms' shortest: N–Ba 3.6 per nm² at 2.71–2.92 Å, In–Sb 2.7 per nm² at 2.86–3.28 Å, In–Ba 2.7 per nm² at 3.29–3.76 Å", "structure": {"cell_A": [[3.484, 7.95, 0.0], [-10.453, 7.95, 0.0], [0.0, 0.0, 60.48]], "symbols": "Ba Sb Ba Sb Zn Zn Sb Ba Sb Ba Ba Sb Ba Sb Zn Zn Sb Ba Sb Ba Ba Sb Ba Sb Zn Zn Sb Ba Sb Ba Ba Sb Ba Sb Zn Zn Sb Ba Sb Ba Ba Sb Ba Sb Zn Zn Sb Ba Sb Ba Ba Sb Ba Sb Zn Zn Sb Ba Sb Ba Ba Sb Ba Sb Zn Zn Sb Ba Sb Ba Ba Sb Ba Sb Zn Zn Sb Ba Sb Ba In In N N In In N N In In N N In In N N In In N N In In N N In In N N In In N N In In N N In In N N In In N N In In N N In In N N In In N N In In N N In In N N In In N N In In N N In In N N In In N N In In N N In In N N In In N N In In N N In In N N In In N N In In N N In In N N In In N N In In N N In In N N In In N N In In N N In In N N In In N N In In N N In In N N In In N N In In N N", "substrate_atoms": 80, "positions_from_the_learned_potential_A": [[-0.0, 1.15, 6.75], [-6.97, 9.08, 7.32], [-6.97, 12.46, 8.38], [-0.0, 3.84, 8.73], [-8.65, 9.78, 9.38], [-5.29, 9.78, 9.38], [-6.97, 15.66, 9.92], [-0.0, 7.02, 10.29], [-6.97, 10.51, 11.39], [-0.0, 2.6, 12.11], [-6.97, 13.72, 12.96], [-0.0, 5.8, 13.72], [-6.97, 9.23, 14.72], [-0.0, 0.65, 15.14], [-1.74, 6.53, 15.75], [1.74, 6.53, 15.75], [-6.97, 12.41, 16.35], [0.0, 3.83, 16.77], [-0.0, 7.25, 17.77], [-6.97, 15.24, 18.53], [-6.97, 10.46, 19.38], [-0.0, 2.54, 20.14], [-0.0, 5.96, 21.14], [-6.97, 13.28, 21.56], [-5.23, 11.21, 22.17], [-8.71, 11.21, 22.17], [-6.97, 9.15, 22.78], [0.0, 0.57, 23.2], [-0.0, 3.99, 24.2], [-6.97, 11.97, 24.95], [0.0, 7.19, 25.8], [-6.87, 15.16, 26.53], [0.05, 2.71, 27.55], [-7.0, 9.94, 28.1], [-5.29, 7.88, 28.75], [-8.68, 7.76, 28.64], [0.06, 5.9, 29.08], [-7.09, 13.12, 30.08], [-0.14, 0.73, 30.37], [-7.12, 8.67, 31.49], [-3.49, 9.1, 6.75], [-0.0, 9.08, 7.32], [-3.48, 4.51, 8.38], [-3.49, 11.79, 8.73], [-1.68, 9.78, 9.38], [-1.81, 1.83, 9.38], [-3.49, 7.71, 9.92], [-6.97, 7.02, 10.29], [-0.0, 10.51, 11.39], [-3.48, 10.55, 12.11], [-3.48, 5.77, 12.96], [-6.97, 5.8, 13.72], [-0.0, 9.23, 14.72], [-3.48, 8.6, 15.14], [-5.23, 14.48, 15.75], [-5.23, 6.53, 15.75], [-3.48, 4.46, 16.35], [-3.48, 11.78, 16.77], [-6.97, 7.25, 17.77], [-3.48, 7.29, 18.53], [0.0, 10.46, 19.38], [-3.48, 10.49, 20.14], [-6.97, 5.96, 21.14], [-3.48, 5.33, 21.56], [-1.74, 3.26, 22.17], [-1.74, 11.21, 22.17], [-0.0, 9.15, 22.78], [-3.48, 8.52, 23.2], [-3.48, 11.94, 24.2], [-3.48, 4.02, 24.95], [-6.97, 7.19, 25.8], [-3.56, 7.23, 26.63], [-3.53, 10.75, 27.64], [0.05, 10.08, 27.89], [1.74, 7.89, 28.41], [-1.63, 7.99, 28.48], [-7.02, 5.83, 29.67], [-3.26, 5.33, 29.64], [-3.29, 8.83, 30.35], [0.1, 8.74, 31.26], [-4.73, 13.3, 53.48], [3.05, 7.32, 53.48], [-9.53, 8.87, 53.72], [-6.79, 13.32, 53.73], [-7.51, 12.18, 52.06], [-8.2, 8.68, 52.06], [1.5, 7.53, 52.01], [-7.35, 6.67, 52.02], [-4.59, 13.5, 50.24], [2.82, 7.34, 50.24], [-9.52, 8.84, 50.29], [-6.77, 13.28, 50.29], [-7.49, 12.19, 48.55], [-8.23, 8.67, 48.55], [1.5, 7.52, 48.55], [-7.34, 6.67, 48.55], [-4.59, 13.51, 46.82], [2.8, 7.35, 46.82], [-9.53, 8.85, 46.82], [-6.76, 13.29, 46.82], [-7.49, 12.19, 45.08], [-8.23, 8.67, 45.08], [1.5, 7.52, 45.08], [-7.34, 6.67, 45.08], [-4.59, 13.51, 43.35], [2.8, 7.35, 43.35], [-9.53, 8.85, 43.35], [-6.76, 13.29, 43.35], [-7.49, 12.19, 41.62], [-8.23, 8.67, 41.62], [1.5, 7.52, 41.62], [-7.34, 6.67, 41.62], [-4.59, 13.51, 39.89], [2.8, 7.35, 39.88], [-9.53, 8.85, 39.88], [-6.76, 13.29, 39.89], [-7.49, 12.19, 38.15], [-8.23, 8.67, 38.15], [1.5, 7.52, 38.15], [-7.34, 6.67, 38.15], [-4.61, 13.49, 36.43], [2.8, 7.35, 36.42], [-9.56, 8.88, 36.46], [-6.79, 13.3, 36.38], [-7.49, 12.26, 34.58], [-8.14, 8.69, 34.86], [1.58, 7.53, 34.54], [-7.38, 6.64, 34.67], [-4.52, 13.39, 32.92], [3.14, 7.35, 32.99], [-9.28, 8.89, 33.11], [-6.69, 13.25, 32.79], [-0.08, 2.7, 53.48], [-2.76, 4.67, 53.48], [-1.4, 6.22, 53.72], [-2.14, 2.72, 53.73], [0.62, 9.53, 52.06], [-0.07, 6.03, 52.06], [-4.31, 4.88, 52.01], [0.78, 4.02, 52.02], [0.06, 2.9, 50.24], [-2.99, 4.69, 50.24], [-1.39, 6.19, 50.29], [-2.12, 2.68, 50.29], [0.64, 9.54, 48.55], [-0.1, 6.02, 48.55], [-4.31, 4.87, 48.55], [0.79, 4.02, 48.55], [0.06, 2.91, 46.82], [-3.0, 4.7, 46.82], [-1.4, 6.2, 46.82], [-2.12, 2.69, 46.82], [0.64, 9.54, 45.08], [-0.1, 6.02, 45.08], [-4.31, 4.87, 45.08], [0.79, 4.02, 45.08], [0.06, 2.91, 43.35], [-3.0, 4.7, 43.35], [-1.4, 6.2, 43.35], [-2.12, 2.69, 43.35], [0.64, 9.54, 41.62], [-0.1, 6.02, 41.62], [-4.31, 4.87, 41.62], [0.79, 4.02, 41.62], [0.06, 2.91, 39.89], [-3.0, 4.7, 39.88], [-1.4, 6.2, 39.88], [-2.12, 2.69, 39.89], [0.64, 9.54, 38.15], [-0.1, 6.02, 38.15], [-4.31, 4.87, 38.15], [0.79, 4.02, 38.15], [0.08, 2.96, 36.4], [-2.95, 4.71, 36.51], [-1.34, 6.19, 36.37], [-2.11, 2.69, 36.4], [0.64, 9.51, 34.7], [-0.07, 6.07, 34.57], [-4.26, 4.9, 34.75], [0.77, 4.03, 34.55], [0.0, 2.69, 33.01], [-2.7, 4.66, 33.33], [-1.47, 6.29, 32.92], [-2.15, 2.68, 32.93], [-2.4, 8.0, 53.48], [-5.08, 9.97, 53.48], [-3.72, 11.52, 53.72], [-4.47, 8.02, 53.73], [-5.19, 6.88, 52.06], [-2.39, 11.33, 52.06], [-6.63, 10.18, 52.01], [-1.54, 9.32, 52.02], [-2.27, 8.2, 50.24], [-5.31, 9.99, 50.24], [-3.71, 11.49, 50.29], [-4.44, 7.98, 50.29], [-5.17, 6.89, 48.55], [-2.42, 11.32, 48.55], [-6.63, 10.17, 48.55], [-1.54, 9.32, 48.55], [-2.26, 8.21, 46.82], [-5.33, 10.0, 46.82], [-3.72, 11.5, 46.82], [-4.44, 7.99, 46.82], [-5.17, 6.89, 45.08], [-2.42, 11.32, 45.08], [-6.63, 10.17, 45.08], [-1.54, 9.32, 45.08], [-2.26, 8.21, 43.35], [-5.33, 10.0, 43.35], [-3.72, 11.5, 43.35], [-4.44, 7.99, 43.35], [-5.17, 6.89, 41.62], [-2.42, 11.32, 41.62], [-6.63, 10.17, 41.62], [-1.54, 9.32, 41.62], [-2.26, 8.21, 39.89], [-5.33, 10.0, 39.88], [-3.72, 11.5, 39.88], [-4.44, 7.99, 39.89], [-5.17, 6.89, 38.15], [-2.42, 11.32, 38.15], [-6.63, 10.17, 38.15], [-1.54, 9.32, 38.15], [-2.24, 8.2, 36.42], [-5.28, 10.0, 36.53], [-3.69, 11.49, 36.41], [-4.42, 8.0, 36.44], [-5.24, 6.86, 34.76], [-2.3, 11.32, 34.71], [-6.64, 10.26, 34.78], [-1.55, 9.26, 34.59], [-2.65, 8.05, 33.03], [-4.95, 10.14, 33.49], [-3.56, 11.55, 33.03], [-4.78, 8.09, 33.11]], "relaxed_positions_A": [[-0.0, 1.15, 6.75], [-6.97, 9.08, 7.32], [-6.97, 12.46, 8.38], [-0.0, 3.84, 8.73], [-8.65, 9.78, 9.38], [-5.29, 9.78, 9.38], [-6.97, 15.66, 9.92], [-0.0, 7.02, 10.29], [-6.97, 10.51, 11.39], [0.0, 2.6, 12.11], [-6.97, 13.72, 12.96], [0.0, 5.8, 13.72], [-6.97, 9.23, 14.72], [0.0, 0.65, 15.14], [-1.74, 6.53, 15.75], [1.74, 6.53, 15.75], [-6.97, 12.41, 16.35], [0.0, 3.83, 16.77], [0.0, 7.25, 17.77], [-6.97, 15.24, 18.53], [-6.97, 10.46, 19.38], [0.0, 2.54, 20.14], [0.0, 5.96, 21.14], [-6.97, 13.28, 21.56], [-5.23, 11.21, 22.17], [-8.71, 11.21, 22.17], [-6.97, 9.15, 22.78], [0.0, 0.57, 23.2], [0.0, 3.99, 24.2], [-6.97, 11.97, 24.95], [0.0, 7.19, 25.8], [-6.88, 15.12, 26.56], [0.05, 2.7, 27.54], [-6.99, 9.97, 28.1], [-5.29, 7.91, 28.76], [-8.67, 7.77, 28.65], [0.05, 5.9, 29.09], [-7.08, 13.1, 30.07], [-0.13, 0.75, 30.37], [-7.13, 8.71, 31.49], [-3.49, 9.1, 6.75], [-0.0, 9.08, 7.32], [-3.48, 4.51, 8.38], [-3.49, 11.79, 8.73], [-1.68, 9.78, 9.38], [-1.81, 1.83, 9.38], [-3.49, 7.71, 9.92], [-6.97, 7.02, 10.29], [-0.0, 10.51, 11.39], [-3.48, 10.55, 12.11], [-3.48, 5.77, 12.96], [-6.97, 5.8, 13.72], [0.0, 9.23, 14.72], [-3.48, 8.6, 15.14], [-5.23, 14.48, 15.75], [-5.23, 6.53, 15.75], [-3.48, 4.46, 16.35], [-3.48, 11.78, 16.77], [-6.97, 7.25, 17.77], [-3.48, 7.29, 18.53], [0.0, 10.46, 19.38], [-3.48, 10.49, 20.14], [-6.97, 5.96, 21.14], [-3.48, 5.33, 21.56], [-1.74, 3.26, 22.17], [-1.74, 11.21, 22.17], [0.0, 9.15, 22.78], [-3.48, 8.52, 23.2], [-3.48, 11.94, 24.2], [-3.48, 4.02, 24.95], [-6.97, 7.19, 25.8], [-3.56, 7.21, 26.64], [-3.52, 10.75, 27.61], [0.04, 10.1, 27.89], [1.72, 7.9, 28.43], [-1.64, 7.99, 28.5], [-7.02, 5.81, 29.71], [-3.3, 5.34, 29.69], [-3.31, 8.88, 30.36], [0.1, 8.77, 31.26], [-4.72, 13.3, 53.49], [3.05, 7.32, 53.49], [-9.52, 8.87, 53.73], [-6.79, 13.32, 53.74], [-7.51, 12.17, 52.07], [-8.2, 8.67, 52.07], [1.5, 7.53, 52.02], [-7.35, 6.66, 52.03], [-4.58, 13.5, 50.25], [2.82, 7.34, 50.25], [-9.52, 8.84, 50.3], [-6.76, 13.28, 50.3], [-7.48, 12.18, 48.56], [-8.23, 8.67, 48.56], [1.51, 7.52, 48.56], [-7.34, 6.66, 48.56], [-4.58, 13.51, 46.83], [2.81, 7.34, 46.83], [-9.53, 8.84, 46.83], [-6.76, 13.29, 46.83], [-7.48, 12.18, 45.09], [-8.23, 8.67, 45.09], [1.51, 7.52, 45.09], [-7.34, 6.66, 45.09], [-4.58, 13.51, 43.36], [2.81, 7.34, 43.36], [-9.53, 8.84, 43.36], [-6.76, 13.29, 43.36], [-7.48, 12.18, 41.63], [-8.23, 8.67, 41.63], [1.51, 7.52, 41.63], [-7.34, 6.66, 41.63], [-4.58, 13.51, 39.89], [2.81, 7.34, 39.89], [-9.53, 8.84, 39.89], [-6.76, 13.29, 39.89], [-7.48, 12.18, 38.16], [-8.23, 8.67, 38.16], [1.51, 7.52, 38.16], [-7.34, 6.66, 38.16], [-4.61, 13.48, 36.42], [2.8, 7.35, 36.41], [-9.56, 8.87, 36.48], [-6.79, 13.29, 36.4], [-7.48, 12.25, 34.58], [-8.14, 8.68, 34.87], [1.58, 7.52, 34.55], [-7.39, 6.63, 34.68], [-4.52, 13.4, 32.9], [3.13, 7.34, 32.97], [-9.29, 8.87, 33.13], [-6.7, 13.24, 32.79], [-0.08, 2.7, 53.49], [-2.75, 4.67, 53.49], [-1.39, 6.22, 53.73], [-2.14, 2.72, 53.74], [0.62, 9.52, 52.07], [-0.07, 6.02, 52.07], [-4.3, 4.88, 52.02], [0.78, 4.01, 52.03], [0.06, 2.9, 50.25], [-2.99, 4.69, 50.25], [-1.39, 6.19, 50.3], [-2.12, 2.68, 50.3], [0.64, 9.54, 48.56], [-0.1, 6.02, 48.56], [-4.3, 4.87, 48.56], [0.79, 4.01, 48.56], [0.06, 2.91, 46.83], [-3.0, 4.69, 46.83], [-1.4, 6.19, 46.83], [-2.11, 2.69, 46.83], [0.64, 9.54, 45.09], [-0.1, 6.02, 45.09], [-4.3, 4.87, 45.09], [0.79, 4.01, 45.09], [0.06, 2.91, 43.36], [-3.0, 4.69, 43.36], [-1.4, 6.19, 43.36], [-2.11, 2.69, 43.36], [0.64, 9.54, 41.63], [-0.1, 6.02, 41.63], [-4.3, 4.87, 41.63], [0.79, 4.01, 41.63], [0.06, 2.91, 39.89], [-3.0, 4.69, 39.89], [-1.4, 6.19, 39.89], [-2.11, 2.69, 39.89], [0.64, 9.54, 38.16], [-0.1, 6.02, 38.16], [-4.3, 4.87, 38.16], [0.79, 4.01, 38.16], [0.08, 2.95, 36.4], [-2.95, 4.71, 36.51], [-1.34, 6.19, 36.39], [-2.11, 2.68, 36.42], [0.64, 9.5, 34.71], [-0.07, 6.06, 34.57], [-4.26, 4.9, 34.76], [0.77, 4.03, 34.56], [0.0, 2.67, 33.02], [-2.7, 4.64, 33.33], [-1.47, 6.28, 32.93], [-2.16, 2.66, 32.95], [-2.4, 8.0, 53.49], [-5.08, 9.97, 53.49], [-3.72, 11.52, 53.73], [-4.46, 8.02, 53.74], [-5.19, 6.87, 52.07], [-2.39, 11.32, 52.07], [-6.63, 10.18, 52.02], [-1.54, 9.31, 52.03], [-2.26, 8.2, 50.25], [-5.31, 9.99, 50.25], [-3.71, 11.49, 50.3], [-4.44, 7.98, 50.3], [-5.16, 6.88, 48.56], [-2.42, 11.32, 48.56], [-6.62, 10.17, 48.56], [-1.53, 9.31, 48.56], [-2.26, 8.21, 46.83], [-5.32, 9.99, 46.83], [-3.72, 11.49, 46.83], [-4.44, 7.99, 46.83], [-5.16, 6.88, 45.09], [-2.42, 11.32, 45.09], [-6.62, 10.17, 45.09], [-1.53, 9.31, 45.09], [-2.26, 8.21, 43.36], [-5.32, 9.99, 43.36], [-3.72, 11.49, 43.36], [-4.44, 7.99, 43.36], [-5.16, 6.88, 41.63], [-2.42, 11.32, 41.63], [-6.62, 10.17, 41.63], [-1.53, 9.31, 41.63], [-2.26, 8.21, 39.89], [-5.32, 9.99, 39.89], [-3.72, 11.49, 39.89], [-4.44, 7.99, 39.89], [-5.16, 6.88, 38.16], [-2.42, 11.32, 38.16], [-6.62, 10.17, 38.16], [-1.53, 9.31, 38.16], [-2.24, 8.2, 36.41], [-5.28, 10.0, 36.52], [-3.69, 11.49, 36.43], [-4.42, 7.99, 36.46], [-5.24, 6.85, 34.77], [-2.3, 11.32, 34.71], [-6.63, 10.26, 34.78], [-1.55, 9.25, 34.6], [-2.65, 8.04, 33.02], [-4.93, 10.13, 33.48], [-3.56, 11.56, 33.03], [-4.79, 8.08, 33.12]], "largest_force_eV_per_A": 0.029}, "notes_on_the_results": {"warnings": ["r²SCAN all but closes InN's gap, so its edges are less sure.", "In r²SCAN's narrower gaps the two crystals' bands overlap, so charge that passes between them may make the offsets too small."]}, "run_times": ["structure search with the learned potential PET-MAD and D3 (236 atoms): 370 s on 16 vCPUs (AMD EPYC).", "r²SCAN+rVV10 potentials and edges of a bulk crystal in our DFT code, 2 runs (4 to 10 atoms): 4 to 10 s each on 16 vCPUs (AMD EPYC).", "HSE06 band edges of a bulk crystal in our DFT code, 2 runs (4 to 10 atoms): 6 to 20 s each on 16 vCPUs (AMD EPYC).", "r²SCAN+rVV10 relaxation of a slab in our DFT code, 3 runs (80 to 236 atoms): 84 to 678 s each on 16 vCPUs (AMD EPYC, Intel Xeon).", "r²SCAN+rVV10 single point of a slab in our DFT code (236 atoms): 381 s on 60 vCPUs (Intel Xeon).", "r²SCAN+rVV10 single point of a slab in our DFT code, 2 runs (80 to 156 atoms): 109 to 118 s each on 16 vCPUs (AMD EPYC, Intel Xeon)."]}